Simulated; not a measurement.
{"material": "P-4m2 InGaSb₂(100) [zincblende (110)] on P4/ncc Sr₃SiO₅(101)", "family": "junctions of semiconductors and insulators", "design": {"substrate": "Sr3SiO5", "film": "InGaSb2", "fit": 1}, "method": "One abrupt interface between two stoichiometric slabs in vacuum, at 0 K, with the film strained to the substrate. Indices are on the axes of each space group's standard setting. Each crystal was relaxed beforehand in r²SCAN+rVV10 in VASP. The learned potential PET-MAD ranked its faces and endings, and with D3 chose the arrangement, and but for magnetic metals and some other magnets set the film's thinning and inner displacements and each slab's far face, which DFT holds as they are. r²SCAN+rVV10 in our DFT code (PAW, 480 eV, dipole correction) relaxed up to 6 Å on each side of the interface, and the same atoms of each slab alone, for up to three pairs of endings. The values are those of the pair with the highest work of separation less the cost of its two cuts, which is the potential's less what the bare slabs gain in DFT. Band edges are those of the unstrained bulk crystals in HSE06, plus any spin–orbit shift from r²SCAN in VASP, lined up by the atoms' potentials in each slab's middle, and followed to the interface along any field there.", "check_against_measurements": {"summary": "The valence offsets were compared with published measurements on 103 pairs, whatever face was measured, and the conduction offsets on 40, many of them derived from measured gaps. They were 0.91 and 0.93 eV off (root mean square). Half of the valence offsets were within 0.38 eV, but 19 missed by over 1 eV, and the worst by 3.9 eV. Sorted afterwards, those with a face that is said to be made neutral by a partly filled plane, or with a warning of a field, did no better than predicting no change, and those with a gap of over 6 eV were about 1.2 eV off. The work and the dipole are unchecked. About a fifth of the library was added after this comparison: most of its magnets, ordered alloys and semimetals, every crystal of over 24 atoms, and those with Pr, Nd or a noble gas.", "properties": {"valence offset": {"bar": "missed, with a mean error in a change of 0.92 eV, against a bar of 0.35 and 1.76 for predicting no change", "least_change_taken_as_resolved": "0.95 eV"}, "conduction offset": {"bar": "missed, with a mean error in a change of 0.70 eV, against a bar of 0.35 and 1.42 for predicting no change", "least_change_taken_as_resolved": "0.95 eV"}}}, "warnings": ["Under this face, InGaSb₂'s ordered cell has planes with unlike shares of In and Ga, where a random alloy's are alike. So its bare levels and the values belong to this ordering and ending, and needn't be the alloy's.", "Only those faces of Sr₃SiO₅ that have small cells were tried, so it may have one of lower energy.", "InGaSb₂ is a small ordered cell, which stands for a crystal whose mixed atoms are usually disordered. Its gap and band edges may differ from a random one's by a few tenths of an eV.", "Nothing tests how far the two crystals would react in time, or whether this interface could be grown. Other faces, endings or oxygen contents can give very different values."], "caution": "Some of these results are doubtful; see the notes after them.", "substrate": {"formula": "Sr3SiO5", "space_group": "P4/ncc", "lattice_lengths_A": [6.902, 6.902, 10.787], "face": "(101)", "cells_in_the_ending": 1, "outer_planes_before_relaxing": "O₃, Sr₂O at 1.1 Å, Sr₂Si₂O₂ at 1.4 Å, Sr₂O at 1.8 Å (the cut goes through a plane of O₄, and leaves it partly filled, with O₃)", "on_the_relaxed_bare_face": "each element's outermost atom lies at a depth of 0.0 Å for O, 0.5 Å for Sr and 1.0 Å for Si", "hse06_gap_eV": 5.61, "r2scan_rvv10_gap_without_spin_orbit_coupling_eV": 4.64, "spin_orbit_coupling_included": true, "bare_ionisation_energy_eV": 5.8, "bare_electron_affinity_eV": 0.19}, "film": {"formula": "InGaSb2", "space_group": "P-4m2", "lattice_lengths_A": [4.445, 4.445, 6.388], "face": "(100)", "cells_in_the_ending": 1, "outer_planes_before_relaxing": "InSb, GaSb at 2.2 Å", "on_the_relaxed_bare_face": "each element's outermost atom lies at a depth of 0.0 Å for Sb, 0.7 Å for In and 2.3 Å for Ga", "note": "The lattice lengths are the unstrained crystal's, and the bare levels the strained film's.", "hse06_gap_eV": 0.11, "r2scan_rvv10_gap_without_spin_orbit_coupling_eV": 0.06, "spin_orbit_coupling_included": true, "bare_ionisation_energy_eV": 4.49, "bare_electron_affinity_eV": 4.38}, "fit": "6 cells of InGaSb₂(100) on 2 of Sr₃SiO₅(101), with [001] along [10-1], in 176.8 Å² and 372 atoms; the film is strained by +3.5% and +0.2% in the plane and −0.8% along its normal", "values": {"valence_offset_eV": 2.77, "conduction_offset_eV": -2.73, "work_of_separation_J_per_m2": 0.76, "shortest_distance_across_A": 2.12, "interface_dipole_eV": 1.46, "alignment": "straddling (type I), with the lower conduction edge in InGaSb₂ and the higher valence edge in InGaSb₂"}, "standard_errors": {"work_of_separation_J_per_m2": 0.03, "valence_offset_eV": 0.2, "conduction_offset_eV": 0.2, "interface_dipole_eV": 0.25, "shortest_distance_across_A": 0.13}, "definitions": {"valence_offset_eV": "The film's valence edge less the substrate's.", "conduction_offset_eV": "The film's conduction edge less the substrate's.", "work_of_separation_J_per_m2": "The energy to part the interface into two relaxed slabs, with the film still strained.", "shortest_distance_across_A": "The shortest distance between an atom of the substrate and one of the film.", "interface_dipole_eV": "How far joining raises the film's levels against the substrate's, from where a common vacuum level puts them.", "standard_errors": "Rough allowances for tied endings, a field in a slab, charge in r²SCAN's bands or a semimetal's gap on the k-mesh. They aren't statistical, and leave out the method's own error."}, "search": ["the learned potential PET-MAD, with D3's dispersion, relaxed 64 placings of 4 pairs of endings, and has a work of separation of 0.82 J/m² for this one", "Sr₃SiO₅ ends, before relaxing and in one cell of its face, in O₃, Sr₂O at 1.1 Å, Sr₂Si₂O₂ at 1.4 Å, Sr₂O at 1.8 Å (the cut goes through a plane of O₄, and leaves it partly filled, with O₃)", "InGaSb₂ ends, before relaxing and in one cell of its face, in InSb, GaSb at 2.2 Å", "InGaSb₂'s indices are on its ordered cell's axes, and its (100) is the (110) face of its parent zincblende"], "other_endings": ["in the same DFT with InGaSb₂ ending in GaSb, InSb at 2.2 Å, which ranks 0.02 J/m² behind: valence offset +3.14 eV, conduction offset −2.36 eV, dipole +1.96 eV and work of separation 0.74 J/m², with a bare ionisation energy of 4.63 eV for InGaSb₂ and Ga–O nearest across (its joined cell's furthest atom, of Ga, moved 0.84 Å; less sure, for a rearranged bare slab)", "in the same DFT with Sr₃SiO₅ ending in O₂, O at 0.5 Å, Sr₂O at 1.2 Å, Sr₂Si₂O₂ at 1.6 Å (the cut goes through a plane of O₄, and leaves it partly filled, with O₂), which ranks 0.02 J/m² behind: valence offset +3.17 eV, conduction offset −2.33 eV, dipole +1.82 eV and work of separation 0.81 J/m², with a bare ionisation energy of 5.84 eV for Sr₃SiO₅ and Sb–O nearest across (its joined cell's furthest atom, of In, moved 1.19 Å)", "another pair of endings ties with the first, in this ranking or in the potential's alone, so its values could have come first"], "bonding": "shortest distance across 2.12 Å (In–O, the film's atom first); contacts within 1.17 times their covalent radii and 0.7 Å of both atoms' shortest: In–O 2.8 per nm² at 2.12–2.42 Å, Sb–Sr 6.2 per nm² at 3.31–3.74 Å", "structure": {"cell_A": [[0.0, 12.807, 0.0], [-13.805, 0.0, 0.0], [0.0, 0.0, 56.0]], "symbols": "O O O Sr Sr O O Sr Si Si Sr O O Sr Sr O O O O O O Sr Sr O O Sr Si Si Sr O O Sr Sr O O O O O O Sr Sr O O Sr Si Si Sr O O Sr Sr O O O O O O Sr Sr O O Sr Si Si Sr O O Sr Sr O O O O O O Sr Sr O O Sr Si Si Sr O O Sr Sr O O O O O O Sr Sr O O Sr Si Si Sr O O Sr Sr O O O O O O Sr Sr O O Sr Si Si Sr O O Sr Sr O O O O O O Sr Sr O O Sr Si Si Sr O O Sr Sr O O O O O O Sr Sr O O Sr Si Si Sr O O Sr Sr O O O O O O Sr Sr O O Sr Si Si Sr O O Sr Sr O O O O O O Sr Sr O O Sr Si Si Sr O O Sr Sr O O O O O O Sr Sr O O Sr Si Si Sr O O Sr Sr O O O O O O Sr Sr O O Sr Si Si Sr O O Sr Sr O O O O O O Sr Sr O O Sr Si Si Sr O O Sr Sr O O O Ga Sb In Sb Ga Sb In Sb Ga Sb In Sb Ga Sb In Sb Ga Sb In Sb Ga Sb In Sb Ga Sb In Sb Ga Sb In Sb Ga Sb In Sb Ga Sb In Sb Ga Sb In Sb Ga Sb In Sb Ga Sb In Sb Ga Sb In Sb Ga Sb In Sb Ga Sb In Sb Ga Sb In Sb Ga Sb In Sb Ga Sb In Sb Ga Sb In Sb Ga Sb In Sb Ga Sb In Sb Ga Sb In Sb Ga Sb In Sb Ga Sb In Sb Ga Sb In Sb Ga Sb In Sb Ga Sb In Sb Ga Sb In Sb Ga Sb In Sb", "substrate_atoms": 252, "positions_from_the_learned_potential_A": [[-1.99, 7.38, 7.34], [-6.86, 10.2, 7.26], [-5.47, 1.94, 7.45], [-5.66, 4.51, 7.99], [-2.03, 10.96, 7.74], [-0.87, 0.42, 8.04], [-4.51, 6.67, 8.01], [-3.17, 1.69, 8.46], [-6.83, 1.72, 8.32], [-3.29, 7.8, 8.22], [-6.64, 8.15, 8.11], [-0.87, 3.08, 8.25], [-3.87, 9.32, 8.23], [-5.57, 11.63, 8.42], [-2.07, 5.22, 8.72], [-2.79, 7.47, 9.76], [-3.47, 12.4, 9.43], [-6.3, 1.48, 9.87], [-4.08, 3.83, 9.67], [-6.9, 5.54, 9.78], [-1.25, 10.28, 10.06], [-4.75, 6.47, 10.79], [-1.26, 12.79, 10.78], [-6.17, 8.53, 10.73], [-2.44, 2.22, 11.0], [-3.54, 9.83, 10.94], [-3.45, 3.5, 11.16], [-6.97, 9.91, 11.11], [-6.96, 3.43, 11.26], [-5.92, 11.16, 11.07], [-2.65, 4.86, 11.56], [-4.76, 0.49, 11.52], [-1.3, 7.0, 11.56], [-4.53, 3.06, 12.31], [-3.45, 7.87, 12.46], [-0.72, 9.65, 12.6], [-2.73, 12.03, 12.62], [-6.9, 1.0, 12.76], [-5.83, 5.81, 12.92], [-5.62, 8.33, 13.69], [-2.17, 1.92, 13.69], [-0.72, 3.95, 13.7], [-4.53, 10.54, 13.99], [-3.45, 5.43, 14.02], [-6.9, 5.37, 14.07], [-3.45, 11.77, 14.07], [-6.9, 11.71, 14.11], [-1.08, 6.59, 14.14], [-4.18, 0.38, 14.44], [-5.62, 2.4, 14.44], [-2.17, 8.81, 14.44], [-2.38, 11.32, 15.21], [-3.45, 3.33, 15.37], [-6.18, 5.11, 15.51], [-4.18, 7.48, 15.53], [-6.9, 9.26, 15.67], [-1.08, 1.27, 15.83], [-4.73, 10.19, 16.6], [-1.28, 3.78, 16.6], [-6.18, 12.21, 16.6], [-2.38, 6.0, 16.9], [-3.45, 0.89, 16.93], [-3.45, 7.23, 16.97], [-6.9, 0.82, 16.97], [-6.9, 7.16, 17.01], [-5.83, 2.05, 17.05], [-2.73, 8.64, 17.34], [-4.73, 4.26, 17.35], [-1.28, 10.67, 17.35], [-4.53, 6.78, 18.12], [-3.45, 11.6, 18.27], [-0.72, 0.56, 18.42], [-2.73, 2.94, 18.44], [-6.9, 4.72, 18.58], [-5.83, 9.53, 18.73], [-5.62, 12.05, 19.5], [-2.17, 5.64, 19.5], [-0.72, 7.67, 19.51], [-4.53, 1.45, 19.81], [-3.45, 9.15, 19.84], [-6.9, 9.09, 19.88], [-3.45, 2.68, 19.88], [-6.9, 2.62, 19.92], [-1.08, 10.31, 19.95], [-4.18, 4.1, 20.25], [-5.62, 6.12, 20.26], [-2.17, 12.53, 20.26], [-2.38, 2.24, 21.03], [-3.45, 7.05, 21.18], [-6.18, 8.83, 21.32], [-4.18, 11.2, 21.34], [-6.86, 0.23, 21.5], [-1.1, 4.93, 21.81], [-4.72, 1.1, 22.37], [-1.27, 7.54, 22.41], [-6.09, 3.21, 22.52], [-2.38, 9.71, 22.72], [-3.5, 4.6, 22.72], [-3.39, 10.98, 22.76], [-6.89, 4.59, 22.86], [-6.86, 10.91, 22.79], [-5.9, 5.9, 22.89], [-2.6, 12.39, 22.98], [-4.64, 8.09, 23.13], [-1.17, 1.63, 23.11], [-4.41, 10.67, 23.99], [-3.43, 2.45, 24.2], [-0.52, 4.21, 24.44], [-2.55, 6.45, 24.11], [-6.86, 8.6, 24.44], [-5.8, 0.43, 24.62], [-5.59, 2.92, 25.23], [-2.13, 9.54, 25.51], [-0.61, 11.4, 25.14], [-4.42, 5.1, 25.43], [-3.29, 0.12, 25.33], [-7.06, 12.79, 25.61], [-3.38, 6.37, 25.51], [-6.58, 6.52, 25.53], [-0.97, 1.2, 25.64], [-4.14, 7.8, 25.64], [-5.46, 10.13, 26.2], [-2.27, 3.51, 26.07], [-2.3, 6.01, 26.7], [-3.39, 11.26, 26.95], [-6.6, 12.21, 27.05], [-8.89, 7.38, 7.34], [-13.77, 10.2, 7.26], [-12.37, 1.94, 7.45], [-12.56, 4.51, 7.99], [-8.93, 10.96, 7.74], [-7.77, 0.42, 8.04], [-11.41, 6.67, 8.01], [-10.07, 1.69, 8.46], [-13.73, 1.72, 8.32], [-10.2, 7.8, 8.22], [-13.54, 8.15, 8.11], [-7.77, 3.08, 8.25], [-10.77, 9.32, 8.23], [-12.47, 11.63, 8.42], [-8.97, 5.22, 8.72], [-9.69, 7.47, 9.76], [-10.37, 12.4, 9.43], [-13.21, 1.48, 9.87], [-10.99, 3.83, 9.67], [-13.8, 5.54, 9.78], [-8.15, 10.28, 10.06], [-11.66, 6.47, 10.79], [-8.16, 12.79, 10.78], [-13.07, 8.53, 10.73], [-9.34, 2.22, 11.0], [-10.44, 9.83, 10.94], [-10.35, 3.5, 11.16], [-0.07, 9.91, 11.11], [-0.05, 3.43, 11.26], [-12.82, 11.16, 11.07], [-9.55, 4.86, 11.56], [-11.67, 0.49, 11.52], [-8.2, 7.0, 11.56], [-11.43, 3.06, 12.31], [-10.35, 7.87, 12.46], [-7.63, 9.65, 12.6], [-9.63, 12.03, 12.62], [0.0, 1.0, 12.76], [-12.73, 5.81, 12.92], [-12.53, 8.33, 13.69], [-9.07, 1.92, 13.69], [-7.63, 3.95, 13.7], [-11.43, 10.54, 13.99], [-10.35, 5.43, 14.02], [0.0, 5.37, 14.07], [-10.35, 11.77, 14.07], [0.0, 11.71, 14.11], [-7.98, 6.59, 14.14], [-11.08, 0.38, 14.44], [-12.53, 2.4, 14.44], [-9.07, 8.81, 14.44], [-9.28, 11.32, 15.21], [-10.35, 3.33, 15.37], [-13.08, 5.11, 15.51], [-11.08, 7.48, 15.53], [0.0, 9.26, 15.67], [-7.98, 1.27, 15.83], [-11.63, 10.19, 16.6], [-8.18, 3.78, 16.6], [-13.08, 12.21, 16.6], [-9.28, 6.0, 16.9], [-10.35, 0.89, 16.93], [-10.35, 7.23, 16.97], [0.0, 0.82, 16.97], [0.0, 7.16, 17.01], [-12.73, 2.05, 17.05], [-9.63, 8.64, 17.34], [-11.63, 4.26, 17.35], [-8.18, 10.67, 17.35], [-11.43, 6.78, 18.12], [-10.35, 11.6, 18.27], [-7.63, 0.56, 18.42], [-9.63, 2.94, 18.44], [0.0, 4.72, 18.58], [-12.73, 9.53, 18.73], [-12.53, 12.05, 19.5], [-9.07, 5.64, 19.5], [-7.63, 7.67, 19.51], [-11.43, 1.45, 19.81], [-10.35, 9.15, 19.84], [0.0, 9.09, 19.88], [-10.35, 2.68, 19.88], [0.0, 2.62, 19.92], [-7.98, 10.31, 19.95], [-11.08, 4.1, 20.25], [-12.53, 6.12, 20.26], [-9.07, 12.53, 20.26], [-9.28, 2.24, 21.03], [-10.35, 7.05, 21.18], [-13.08, 8.83, 21.32], [-11.08, 11.2, 21.34], [-13.77, 0.24, 21.44], [-8.02, 4.93, 21.74], [-11.6, 1.16, 22.34], [-8.18, 7.53, 22.37], [-12.95, 3.23, 22.48], [-9.26, 9.75, 22.69], [-10.41, 4.63, 22.79], [-10.31, 10.99, 22.77], [-13.77, 4.57, 22.92], [-13.78, 10.94, 22.78], [-12.79, 5.88, 23.0], [-9.64, 12.46, 22.99], [-11.6, 8.06, 23.17], [-8.17, 1.6, 23.13], [-11.27, 10.6, 24.06], [-10.35, 2.43, 24.26], [-7.5, 4.34, 24.36], [-9.63, 6.72, 24.15], [-0.05, 8.53, 24.49], [-12.72, 0.53, 24.32], [-12.41, 2.86, 25.45], [-8.99, 9.34, 25.29], [-7.9, 11.55, 24.95], [-11.11, 4.97, 25.58], [-10.29, 0.01, 25.45], [-13.69, 12.79, 25.53], [-10.27, 6.38, 25.63], [-13.67, 6.46, 25.57], [-7.98, 1.33, 25.66], [-11.31, 7.6, 25.87], [-12.47, 9.85, 26.21], [-9.05, 3.54, 26.07], [-8.94, 6.18, 26.61], [-10.25, 10.01, 27.25], [-12.6, 12.46, 26.72], [-5.48, 3.81, 47.91], [-3.18, 4.98, 48.74], [-3.17, 6.52, 46.34], [-5.48, 1.8, 46.2], [-5.48, 3.38, 44.04], [-3.18, 4.84, 44.04], [-3.18, 6.59, 41.84], [-5.48, 1.85, 41.84], [-5.48, 3.38, 39.63], [-3.18, 4.84, 39.63], [-3.18, 6.59, 37.43], [-5.48, 1.85, 37.43], [-5.48, 3.38, 35.22], [-3.18, 4.84, 35.22], [-3.17, 6.59, 33.02], [-5.46, 1.93, 32.97], [-5.32, 3.39, 30.7], [-3.07, 4.87, 30.8], [-3.04, 6.74, 28.7], [-5.15, 2.0, 28.45], [-5.48, 10.21, 47.91], [-3.18, 11.38, 48.74], [-3.17, 0.12, 46.34], [-5.48, 8.2, 46.2], [-5.48, 9.78, 44.04], [-3.18, 11.24, 44.04], [-3.18, 0.19, 41.84], [-5.48, 8.26, 41.84], [-5.48, 9.78, 39.63], [-3.18, 11.24, 39.63], [-3.18, 0.19, 37.43], [-5.48, 8.26, 37.43], [-5.48, 9.78, 35.22], [-3.18, 11.24, 35.22], [-3.22, 0.17, 32.99], [-5.51, 8.18, 33.1], [-5.55, 9.57, 30.86], [-3.24, 11.05, 30.9], [-3.21, 12.59, 28.62], [-5.61, 8.03, 28.67], [-10.08, 3.81, 47.91], [-7.78, 4.98, 48.74], [-7.77, 6.52, 46.34], [-10.08, 1.8, 46.2], [-10.08, 3.38, 44.04], [-7.78, 4.84, 44.04], [-7.78, 6.59, 41.84], [-10.08, 1.85, 41.84], [-10.08, 3.38, 39.63], [-7.78, 4.84, 39.63], [-7.78, 6.59, 37.43], [-10.08, 1.85, 37.43], [-10.08, 3.38, 35.22], [-7.78, 4.84, 35.22], [-7.79, 6.49, 32.93], [-10.06, 1.84, 33.05], [-10.07, 3.24, 30.78], [-7.81, 4.72, 30.66], [-8.17, 6.75, 28.73], [-10.08, 1.74, 28.58], [-10.08, 10.21, 47.91], [-7.78, 11.38, 48.74], [-7.77, 0.12, 46.34], [-10.08, 8.2, 46.2], [-10.08, 9.78, 44.04], [-7.78, 11.24, 44.04], [-7.78, 0.19, 41.84], [-10.08, 8.26, 41.84], [-10.08, 9.78, 39.63], [-7.78, 11.24, 39.63], [-7.78, 0.19, 37.43], [-10.08, 8.26, 37.43], [-10.08, 9.78, 35.22], [-7.78, 11.24, 35.22], [-7.72, 0.22, 33.04], [-10.05, 8.26, 33.01], [-10.05, 10.09, 31.06], [-7.66, 11.3, 30.82], [-7.45, 0.42, 28.75], [-10.14, 8.78, 28.8], [-0.88, 3.81, 47.91], [-12.38, 4.98, 48.74], [-12.37, 6.52, 46.34], [-0.87, 1.8, 46.2], [-0.87, 3.38, 44.04], [-12.38, 4.84, 44.04], [-12.38, 6.59, 41.84], [-0.88, 1.85, 41.84], [-0.87, 3.38, 39.63], [-12.38, 4.84, 39.63], [-12.38, 6.59, 37.43], [-0.88, 1.85, 37.43], [-0.87, 3.38, 35.22], [-12.38, 4.84, 35.22], [-12.34, 6.55, 32.98], [-0.91, 1.83, 33.09], [-0.93, 3.25, 30.87], [-12.37, 4.72, 30.76], [-12.37, 7.01, 29.16], [-1.01, 1.9, 28.65], [-0.88, 10.21, 47.91], [-12.38, 11.38, 48.74], [-12.37, 0.12, 46.34], [-0.87, 8.2, 46.2], [-0.87, 9.78, 44.04], [-12.38, 11.24, 44.04], [-12.38, 0.19, 41.84], [-0.88, 8.26, 41.84], [-0.87, 9.78, 39.63], [-12.38, 11.24, 39.63], [-12.38, 0.19, 37.43], [-0.88, 8.26, 37.43], [-0.87, 9.78, 35.22], [-12.38, 11.24, 35.22], [-12.39, 0.24, 33.07], [-0.84, 8.21, 33.07], [-0.87, 9.78, 30.94], [-12.44, 11.3, 30.87], [-12.52, 0.36, 28.79], [-0.85, 8.52, 28.58]], "relaxed_positions_A": [[-1.99, 7.38, 7.34], [-6.86, 10.2, 7.26], [-5.47, 1.94, 7.45], [-5.66, 4.51, 7.99], [-2.03, 10.96, 7.74], [-0.87, 0.42, 8.04], [-4.51, 6.67, 8.01], [-3.17, 1.69, 8.46], [-6.83, 1.72, 8.32], [-3.29, 7.8, 8.22], [-6.64, 8.15, 8.11], [-0.87, 3.08, 8.25], [-3.87, 9.32, 8.23], [-5.57, 11.63, 8.42], [-2.07, 5.22, 8.72], [-2.79, 7.47, 9.76], [-3.47, 12.4, 9.43], [-6.3, 1.48, 9.87], [-4.08, 3.83, 9.67], [-6.9, 5.54, 9.78], [-1.25, 10.28, 10.06], [-4.75, 6.47, 10.79], [-1.26, 12.79, 10.78], [-6.17, 8.53, 10.73], [-2.44, 2.22, 11.0], [-3.54, 9.83, 10.94], [-3.45, 3.5, 11.16], [-6.97, 9.91, 11.11], [-6.96, 3.43, 11.26], [-5.92, 11.16, 11.07], [-2.65, 4.86, 11.56], [-4.76, 0.49, 11.52], [-1.3, 7.0, 11.56], [-4.53, 3.06, 12.31], [-3.45, 7.87, 12.46], [-0.72, 9.65, 12.6], [-2.73, 12.03, 12.62], [-6.9, 1.0, 12.76], [-5.83, 5.81, 12.92], [-5.62, 8.33, 13.69], [-2.17, 1.92, 13.69], [-0.72, 3.95, 13.7], [-4.53, 10.54, 13.99], [-3.45, 5.43, 14.02], [-6.9, 5.37, 14.07], [-3.45, 11.77, 14.07], [-6.9, 11.71, 14.11], [-1.08, 6.59, 14.14], [-4.18, 0.38, 14.44], [-5.62, 2.4, 14.44], [-2.17, 8.81, 14.44], [-2.38, 11.32, 15.21], [-3.45, 3.33, 15.37], [-6.18, 5.11, 15.51], [-4.18, 7.48, 15.53], [-6.9, 9.26, 15.67], [-1.08, 1.27, 15.83], [-4.73, 10.19, 16.6], [-1.28, 3.78, 16.6], [-6.18, 12.21, 16.6], [-2.38, 6.0, 16.9], [-3.45, 0.89, 16.93], [-3.45, 7.23, 16.97], [-6.9, 0.82, 16.97], [-6.9, 7.16, 17.01], [-5.83, 2.05, 17.05], [-2.73, 8.64, 17.34], [-4.73, 4.26, 17.35], [-1.28, 10.67, 17.35], [-4.53, 6.78, 18.12], [-3.45, 11.6, 18.27], [-0.72, 0.56, 18.42], [-2.73, 2.94, 18.44], [-6.9, 4.72, 18.58], [-5.83, 9.53, 18.73], [-5.62, 12.05, 19.5], [-2.17, 5.64, 19.5], [-0.72, 7.67, 19.51], [-4.53, 1.45, 19.81], [-3.45, 9.15, 19.84], [-6.9, 9.09, 19.88], [-3.45, 2.68, 19.88], [-6.9, 2.62, 19.92], [-1.08, 10.31, 19.95], [-4.18, 4.1, 20.25], [-5.62, 6.12, 20.26], [-2.17, 12.53, 20.26], [-2.38, 2.24, 21.03], [-3.45, 7.05, 21.18], [-6.18, 8.83, 21.32], [-4.18, 11.2, 21.34], [-6.87, 0.23, 21.48], [-1.1, 4.95, 21.79], [-4.74, 1.09, 22.4], [-1.26, 7.53, 22.45], [-6.1, 3.18, 22.49], [-2.38, 9.7, 22.72], [-3.51, 4.61, 22.72], [-3.39, 10.98, 22.76], [-6.88, 4.58, 22.85], [-6.88, 10.85, 22.77], [-5.87, 5.87, 22.89], [-2.6, 12.4, 22.97], [-4.63, 8.09, 23.16], [-1.17, 1.64, 23.1], [-4.41, 10.68, 23.99], [-3.43, 2.48, 24.2], [-0.51, 4.24, 24.43], [-2.63, 6.46, 24.11], [-6.83, 8.58, 24.41], [-5.69, 0.51, 24.71], [-5.57, 2.93, 25.28], [-2.08, 9.51, 25.59], [-0.7, 11.47, 25.2], [-4.44, 5.12, 25.53], [-3.26, 0.09, 25.34], [-6.98, 12.82, 25.62], [-3.39, 6.38, 25.55], [-6.61, 6.52, 25.53], [-1.04, 1.29, 25.66], [-4.14, 7.83, 25.69], [-5.47, 10.12, 26.2], [-2.24, 3.52, 26.08], [-2.28, 6.05, 26.72], [-3.39, 11.24, 26.99], [-6.58, 12.21, 27.07], [-8.89, 7.38, 7.34], [-13.77, 10.2, 7.26], [-12.37, 1.94, 7.45], [-12.56, 4.51, 7.99], [-8.93, 10.96, 7.74], [-7.77, 0.42, 8.04], [-11.41, 6.67, 8.01], [-10.07, 1.69, 8.46], [-13.73, 1.72, 8.32], [-10.2, 7.8, 8.22], [-13.54, 8.15, 8.11], [-7.77, 3.08, 8.25], [-10.77, 9.32, 8.23], [-12.47, 11.63, 8.42], [-8.97, 5.22, 8.72], [-9.69, 7.47, 9.76], [-10.37, 12.4, 9.43], [-13.21, 1.48, 9.87], [-10.99, 3.83, 9.67], [-13.8, 5.54, 9.78], [-8.15, 10.28, 10.06], [-11.66, 6.47, 10.79], [-8.16, 12.79, 10.78], [-13.07, 8.53, 10.73], [-9.34, 2.22, 11.0], [-10.44, 9.83, 10.94], [-10.35, 3.5, 11.16], [-0.07, 9.91, 11.11], [-0.05, 3.43, 11.26], [-12.82, 11.16, 11.07], [-9.55, 4.86, 11.56], [-11.67, 0.49, 11.52], [-8.2, 7.0, 11.56], [-11.43, 3.06, 12.31], [-10.35, 7.87, 12.46], [-7.63, 9.65, 12.6], [-9.63, 12.03, 12.62], [0.0, 1.0, 12.76], [-12.73, 5.81, 12.92], [-12.53, 8.33, 13.69], [-9.07, 1.92, 13.69], [-7.63, 3.95, 13.7], [-11.43, 10.54, 13.99], [-10.35, 5.43, 14.02], [0.0, 5.37, 14.07], [-10.35, 11.77, 14.07], [0.0, 11.71, 14.11], [-7.98, 6.59, 14.14], [-11.08, 0.38, 14.44], [-12.53, 2.4, 14.44], [-9.07, 8.81, 14.44], [-9.28, 11.32, 15.21], [-10.35, 3.33, 15.37], [-13.08, 5.11, 15.51], [-11.08, 7.48, 15.53], [0.0, 9.26, 15.67], [-7.98, 1.27, 15.83], [-11.63, 10.19, 16.6], [-8.18, 3.78, 16.6], [-13.08, 12.21, 16.6], [-9.28, 6.0, 16.9], [-10.35, 0.89, 16.93], [-10.35, 7.23, 16.97], [0.0, 0.82, 16.97], [0.0, 7.16, 17.01], [-12.73, 2.05, 17.05], [-9.63, 8.64, 17.34], [-11.63, 4.26, 17.35], [-8.18, 10.67, 17.35], [-11.43, 6.78, 18.12], [-10.35, 11.6, 18.27], [-7.63, 0.56, 18.42], [-9.63, 2.94, 18.44], [0.0, 4.72, 18.58], [-12.73, 9.53, 18.73], [-12.53, 12.05, 19.5], [-9.07, 5.64, 19.5], [-7.63, 7.67, 19.51], [-11.43, 1.45, 19.81], [-10.35, 9.15, 19.84], [0.0, 9.09, 19.88], [-10.35, 2.68, 19.88], [0.0, 2.62, 19.92], [-7.98, 10.31, 19.95], [-11.08, 4.1, 20.25], [-12.53, 6.12, 20.26], [-9.07, 12.53, 20.26], [-9.28, 2.24, 21.03], [-10.35, 7.05, 21.18], [-13.08, 8.83, 21.32], [-11.08, 11.2, 21.34], [-13.78, 0.26, 21.4], [-8.0, 4.94, 21.72], [-11.61, 1.14, 22.36], [-8.19, 7.54, 22.42], [-12.97, 3.23, 22.45], [-9.31, 9.73, 22.77], [-10.41, 4.64, 22.75], [-10.38, 10.98, 22.8], [-13.77, 4.58, 22.91], [-13.79, 10.94, 22.83], [-12.78, 5.88, 22.98], [-9.68, 12.43, 23.05], [-11.59, 8.08, 23.21], [-8.2, 1.57, 23.16], [-11.5, 10.58, 23.91], [-10.35, 2.55, 24.2], [-7.48, 4.31, 24.36], [-9.6, 6.58, 24.14], [-0.08, 8.51, 24.5], [-12.82, 0.57, 24.3], [-12.4, 2.88, 25.41], [-8.98, 9.43, 25.45], [-7.71, 11.57, 24.88], [-11.18, 5.03, 25.69], [-10.28, -0.02, 25.58], [-13.76, 12.87, 25.55], [-10.24, 6.38, 25.65], [-13.56, 6.48, 25.62], [-7.93, 1.35, 25.68], [-11.2, 7.69, 25.81], [-12.36, 9.99, 26.28], [-9.08, 3.55, 26.06], [-8.91, 6.15, 26.63], [-10.26, 10.84, 26.65], [-12.69, 12.63, 26.75], [-5.47, 3.68, 47.99], [-3.17, 4.86, 48.82], [-3.16, 6.39, 46.42], [-5.46, 1.67, 46.28], [-5.46, 3.25, 44.13], [-3.16, 4.71, 44.12], [-3.16, 6.47, 41.92], [-5.47, 1.73, 41.92], [-5.46, 3.25, 39.72], [-3.16, 4.71, 39.72], [-3.16, 6.47, 37.51], [-5.47, 1.73, 37.51], [-5.46, 3.25, 35.31], [-3.16, 4.71, 35.31], [-3.16, 6.49, 33.1], [-5.46, 1.78, 33.06], [-5.31, 3.27, 30.81], [-3.1, 4.8, 30.85], [-3.05, 6.72, 28.75], [-5.19, 1.91, 28.55], [-5.47, 10.09, 47.99], [-3.17, 11.26, 48.82], [-3.16, -0.01, 46.42], [-5.46, 8.07, 46.28], [-5.46, 9.66, 44.13], [-3.16, 11.12, 44.12], [-3.16, 0.06, 41.92], [-5.47, 8.13, 41.92], [-5.46, 9.66, 39.72], [-3.16, 11.12, 39.72], [-3.16, 0.06, 37.51], [-5.47, 8.13, 37.51], [-5.46, 9.66, 35.31], [-3.16, 11.12, 35.31], [-3.22, 0.03, 33.07], [-5.5, 8.07, 33.16], [-5.57, 9.48, 30.91], [-3.24, 10.95, 30.94], [-3.22, 12.52, 28.66], [-5.66, 7.97, 28.7], [-10.07, 3.68, 47.99], [-7.77, 4.86, 48.82], [-7.76, 6.39, 46.42], [-10.07, 1.67, 46.28], [-10.07, 3.25, 44.13], [-7.77, 4.71, 44.12], [-7.77, 6.47, 41.92], [-10.07, 1.73, 41.92], [-10.07, 3.25, 39.72], [-7.77, 4.71, 39.72], [-7.77, 6.47, 37.51], [-10.07, 1.73, 37.51], [-10.07, 3.25, 35.31], [-7.77, 4.71, 35.31], [-7.78, 6.38, 33.01], [-10.06, 1.69, 33.14], [-10.04, 3.13, 30.91], [-7.77, 4.58, 30.77], [-8.22, 6.63, 28.9], [-10.05, 1.73, 28.66], [-10.07, 10.09, 47.99], [-7.77, 11.26, 48.82], [-7.76, -0.01, 46.42], [-10.07, 8.07, 46.28], [-10.07, 9.66, 44.13], [-7.77, 11.12, 44.12], [-7.77, 0.06, 41.92], [-10.07, 8.13, 41.92], [-10.07, 9.66, 39.72], [-7.77, 11.12, 39.72], [-7.77, 0.06, 37.51], [-10.07, 8.13, 37.51], [-10.07, 9.66, 35.31], [-7.77, 11.12, 35.31], [-7.72, 0.05, 33.07], [-10.05, 8.12, 33.13], [-10.05, 9.78, 31.06], [-7.71, 11.14, 30.83], [-7.51, 0.31, 28.79], [-10.2, 8.55, 28.77], [-0.87, 3.68, 47.99], [-12.37, 4.86, 48.82], [-12.36, 6.39, 46.42], [-0.86, 1.67, 46.28], [-0.86, 3.25, 44.13], [-12.37, 4.71, 44.12], [-12.37, 6.47, 41.92], [-0.86, 1.73, 41.92], [-0.86, 3.25, 39.72], [-12.37, 4.71, 39.72], [-12.37, 6.47, 37.51], [-0.86, 1.73, 37.51], [-0.86, 3.25, 35.31], [-12.37, 4.71, 35.31], [-12.34, 6.42, 33.06], [-0.91, 1.68, 33.18], [-0.99, 3.14, 30.99], [-12.41, 4.53, 30.88], [-12.31, 6.86, 29.4], [-1.06, 1.81, 28.75], [-0.87, 10.09, 47.99], [-12.37, 11.26, 48.82], [-12.36, -0.01, 46.42], [-0.86, 8.07, 46.28], [-0.86, 9.66, 44.13], [-12.37, 11.12, 44.12], [-12.37, 0.06, 41.92], [-0.86, 8.13, 41.92], [-0.86, 9.66, 39.72], [-12.37, 11.12, 39.72], [-12.37, 0.06, 37.51], [-0.86, 8.13, 37.51], [-0.86, 9.66, 35.31], [-12.37, 11.12, 35.31], [-12.39, 0.08, 33.11], [-0.83, 8.11, 33.13], [-0.84, 9.7, 31.0], [-12.38, 11.18, 30.88], [-12.49, 0.34, 28.85], [-0.78, 8.38, 28.68]], "largest_force_eV_per_A": 0.059}, "notes_on_the_results": {"warnings": ["Sr₃SiO₅'s bare levels, and so the dipole, are those of its partly filled plane, and may be far from a real surface's. So may the line-up, where the crystals hardly bond.", "r²SCAN inverts InGaSb₂'s bands, at least with spin–orbit coupling, so its shifts are those of its p and s levels at Γ, which were told apart once beforehand. Its edges are less sure for that.", "Alone, the slab of Sr₃SiO₅ has rearranged, moving an atom of O by 1.3 Å. Its bare levels are that slab's, and the work is measured against it."]}, "run_times": ["structure search with the learned potential PET-MAD and D3 (372 atoms): 1,380 s on 16 vCPUs (AMD EPYC).", "r²SCAN+rVV10 potentials and edges of a bulk crystal in our DFT code, 2 runs (4 to 36 atoms): 4 to 10 s each on 16 vCPUs (AMD EPYC).", "HSE06 band edges of a bulk crystal in our DFT code (36 atoms): 8 s on 60 vCPUs (AMD EPYC).", "HSE06 band edges of a bulk crystal in our DFT code (4 atoms): 6 s on 16 vCPUs (AMD EPYC).", "r²SCAN+rVV10 relaxation of a slab in our DFT code, 6 runs (372 atoms): 1,260 to 4,075 s each on 60 vCPUs (Intel Xeon).", "r²SCAN+rVV10 single point of a slab in our DFT code, 3 runs (372 atoms): 589 to 687 s each on 60 vCPUs (Intel Xeon).", "r²SCAN+rVV10 relaxation of a slab in our DFT code, 4 runs (120 to 252 atoms): 292 to 1,210 s each on 16 vCPUs (Intel Xeon).", "r²SCAN+rVV10 single point of a slab in our DFT code, 4 runs (120 to 252 atoms): 139 to 285 s each on 16 vCPUs (Intel Xeon)."]}